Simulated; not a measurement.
{"formula": "RaSO4", "space_group": "Pnma", "property": "Bader charges", "method": {"name": "r²SCAN, with Bader's analysis of the density", "program": "our DFT code", "known_error": "In our tests on over 100 crystals, our DFT code's and VASP's mean charges of an element differed by 0.01 e in the median, and by about 0.3 e at most, in perchlorates, where our DFT code's match a calculation with all the electrons."}, "notes": ["A Bader charge is not an oxidation state: in a salt it's usually smaller, and in an alloy it also counts how the atoms share the space.", "Our own script averages the atoms' charges, and gives any maximum of the density on a bond between two like atoms of a non-metal or metalloid to those atoms.", "The values leave out spin–orbit coupling.", "The remaining notes are on the crystal's structure and ground state.", "Rough estimates, from structures that learned potentials relaxed, put some other structures of this formula higher, and DFT didn't calculate them.", "Nearly all the compounds of Ra from which the hull is built are copies of like elements' compounds, so a missing competing phase is likelier than usual.", "The gap in r²SCAN is typically 20 to 30% too narrow, by our tests."], "structure": {"cell": {"a": 9.169, "b": 5.535, "c": 7.342}, "sites": [["Ra", "4c", 0.1851, 0.25, 0.1588], ["S", "4c", 0.0621, 0.25, 0.6932], ["O", "4c", 0.1781, 0.25, 0.5532], ["O", "4c", 0.415, 0.25, 0.8864], ["O", "8d", 0.0804, 0.0322, 0.811]], "relaxed_in": "r²SCAN", "starting_structure": "a guess, made by putting other elements into another crystal's structure, with its cell estimated from like compounds, by learned potentials and a fit to DFT's volumes"}, "values": {"mean_charges_e": {"Ra": 1.76, "S": 4.06, "O": -1.46}, "mean_basin_volumes_Å3": {"Ra": 27.1, "S": 3.5, "O": 15.6}}, "ground_state": {"method": "r²SCAN", "program": "our DFT code", "energy_above_hull_meV_per_atom": 0, "magnetic_order": "none"}, "run_times": {"this_property": ["Our DFT code, r²SCAN single point with Bader charges (24 atoms, 96 k-points): 1.7 min on 4 vCPUs (Intel Xeon)."]}}